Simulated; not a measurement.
{"material": "Im-3m Mo(110) on Ia-3 Gd₂O₃(110)", "family": "metals on semiconductors and insulators", "design": {"substrate": "Gd2O3", "film": "Mo", "fit": 1}, "method": "One abrupt interface between two stoichiometric slabs in vacuum, at 0 K, with the film strained to the substrate. Indices are on the axes of each space group's standard setting. Each crystal was relaxed beforehand in r²SCAN+rVV10 in VASP. The learned potential PET-MAD ranked its faces and endings, and with D3 chose the arrangement, and but for magnetic metals and some other magnets set the film's thinning and inner displacements and each slab's far face, which DFT holds as they are. r²SCAN+rVV10 in our DFT code (PAW, 480 eV, dipole correction) relaxed up to 6 Å on each side of the interface, and the same atoms of each slab alone, for up to three pairs of endings. The values are those of the pair with the highest work of separation less the cost of its two cuts, which is the potential's less what the bare slabs gain in DFT. Band edges are those of the unstrained bulk crystals in HSE06, plus any spin–orbit shift from r²SCAN in VASP, lined up by the atoms' potentials in each slab's middle, and followed to the interface along any field there.", "check_against_measurements": {"summary": "The barriers were compared with published measurements on 249 pairs, whatever face was measured and with a pair's two barriers related by its measured gap, and were 0.45 eV off for electrons and 0.53 for holes (root mean square), with the largest misses on wide gaps. Their differences between two substrates under one metal beat predicting none, though for electrons only narrowly without the gaps of over 5 eV, but those between two metals on one substrate didn't: they were 0.44 eV off against 0.38, though 70% of those measured at 0.2 eV or more had the right sign. The works were compared with those of 62 pairs, mostly from liquid drops on ceramics or glass and then raised by 28% (the median by which the solid metals' calculated surface energies exceed their liquids' measured surface tensions), and were 0.76 J/m² too high on average, most of all on nitrides, SiC and diamond, and their differences were worse than predicting none (1.04 against 0.54 J/m²). The dipole is unchecked. Where two metals' barriers were calculated to differ by 0.65 eV or more, the measured difference was typically a third of that, so a ranking of metals is the calculation's, and may not hold in real contacts. The 25 electron barriers that were calculated at 0.6 eV or less, with 1.5 eV or more for holes, were 0.5 eV too low on average. About a fifth of the library was added after this comparison: most of its magnets, ordered alloys and semimetals, every crystal of over 24 atoms, and those with Pr, Nd or a noble gas. Eleven electron barriers with those metals, seven of them Cr's, were then 0.77 eV off, or 0.43 without Cr on BN, which was 2.2 eV too low. Three more were stopped unfinished.", "properties": {"electron barrier": {"bar": "missed, with an error in a change of substrate of 0.63 eV, against a bar of 0.40 and 1.31 for predicting no change", "least_change_taken_as_resolved": "0.65 eV"}, "hole barrier": {"bar": "missed, with an error in a change of substrate of 0.80 eV, against a bar of 0.40 and 1.71 for predicting no change", "least_change_taken_as_resolved": "0.8 eV"}}, "failed": {"a barrier's change between two metals on one substrate": "an error of 0.44 eV, against a bar of 0.40 and 0.38 for predicting no change", "work of separation": "an error in a change of 1.04 J/m², against a bar of 0.45 and 0.54 for predicting no change"}}, "warnings": ["The 4f electrons of Gd are held in the core, as for a trivalent atom, by pslibrary's PAW files with an added f projector that was set by agreement with VASP.", "Only those faces of Gd₂O₃ that have small cells were tried, so it may have one of lower energy.", "Nothing tests how far the two crystals would react in time, or whether this interface could be grown. Other faces, endings or oxygen contents can give very different values."], "caution": "Some of these results are doubtful; see the notes after them.", "substrate": {"formula": "Gd2O3", "space_group": "Ia-3", "lattice_lengths_A": [10.717, 10.717, 10.717], "face": "(110)", "cells_in_the_ending": 1, "outer_planes_before_relaxing": "GdO₃, Gd₃O₂ at 0.4 Å, O at 0.6 Å, Gd₃O₃ at 2.1 Å", "on_the_relaxed_bare_face": "each element's outermost atom lies at a depth of 0.0 Å for O and 0.2 Å for Gd", "hse06_gap_eV": 5.39, "r2scan_rvv10_gap_without_spin_orbit_coupling_eV": 4.34, "spin_orbit_coupling_included": true, "bare_ionisation_energy_eV": 5.9, "bare_electron_affinity_eV": 0.5}, "film": {"formula": "Mo", "space_group": "Im-3m", "lattice_lengths_A": [3.149, 3.149, 3.149], "face": "(110)", "cells_in_the_ending": 1, "outer_planes_before_relaxing": "Mo, Mo at 2.2 Å", "note": "The lattice lengths are the unstrained crystal's, and the bare levels the strained film's.", "bare_work_function_eV": 4.77}, "fit": "12 cells of Mo(110) on 1 of Gd₂O₃(110), with [2-21] along [1-1-1], in 81.2 Å² and 172 atoms; the film is strained by −1.8% and −1.8% in the plane and +1.2% along its normal", "values": {"electron_barrier_eV": 1.46, "hole_barrier_eV": 3.93, "work_of_separation_J_per_m2": 1.5, "shortest_distance_across_A": 2.01, "interface_dipole_eV": 2.81}, "standard_errors": {"work_of_separation_J_per_m2": 0.03, "electron_barrier_eV": 0.04, "hole_barrier_eV": 0.04, "interface_dipole_eV": 0.14}, "definitions": {"electron_barrier_eV": "The substrate's conduction edge less the Fermi level.", "hole_barrier_eV": "The Fermi level less the substrate's valence edge.", "work_of_separation_J_per_m2": "The energy to part the interface into two relaxed slabs, with the film still strained.", "shortest_distance_across_A": "The shortest distance between an atom of the substrate and one of the film.", "interface_dipole_eV": "How far joining raises the film's levels against the substrate's, from where a common vacuum level puts them.", "standard_errors": "Rough allowances for tied endings, a field in a slab, charge in r²SCAN's bands or a semimetal's gap on the k-mesh. They aren't statistical, and leave out the method's own error."}, "search": ["the learned potential PET-MAD, with D3's dispersion, relaxed 32 placings of 2 pairs of endings, and has a work of separation of 1.56 J/m² for this one", "Gd₂O₃ ends, before relaxing and in one cell of its face, in GdO₃, Gd₃O₂ at 0.4 Å, O at 0.6 Å, Gd₃O₃ at 2.1 Å", "the potential has no spin, and was given Y in place of Gd"], "other_endings": ["in the same DFT with Gd₂O₃ ending in Gd₃O₃, GdO₃ at 0.4 Å, GdO₃ at 1.9 Å, Gd₃O₂ at 2.2 Å, which ranks 0.06 J/m² behind: electron barrier 1.38 eV, hole barrier 4.01 eV, dipole +3.10 eV and work of separation 1.44 J/m², with a bare ionisation energy of 5.69 eV for Gd₂O₃ and Mo–O nearest across (its joined cell's furthest atom, of O, moved 0.87 Å)", "another pair of endings ties with the first, in this ranking or in the potential's alone, so its values could have come first"], "bonding": "shortest distance across 2.01 Å (Mo–O, the film's atom first); contacts within 1.17 times their covalent radii and 0.7 Å of both atoms' shortest: Mo–O 6.2 per nm² at 2.01–2.21 Å, Mo–Gd 8.6 per nm² at 3.02–3.71 Å", "structure": {"cell_A": [[9.281, 0.0, 0.0], [-3.094, 8.75, 0.0], [0.0, 0.0, 44.8]], "symbols": "Gd O O O Gd Gd O O O Gd O Gd O O Gd Gd O O Gd O Gd O O O Gd Gd O O O Gd O Gd O O Gd Gd O O Gd O Gd O O O Gd Gd O O O Gd O Gd O O Gd Gd O O Gd O Gd O O O Gd Gd O O O Gd O Gd O O Gd Gd O O Gd O Gd O O O Gd Gd O O O Gd O Gd O O Gd Gd O O Gd O Mo Mo Mo Mo Mo Mo Mo Mo Mo Mo Mo Mo Mo Mo Mo Mo Mo Mo Mo Mo Mo Mo Mo Mo Mo Mo Mo Mo Mo Mo Mo Mo Mo Mo Mo Mo Mo Mo Mo Mo Mo Mo Mo Mo Mo Mo Mo Mo Mo Mo Mo Mo Mo Mo Mo Mo Mo Mo Mo Mo Mo Mo Mo Mo Mo Mo Mo Mo Mo Mo Mo Mo", "substrate_atoms": 100, "positions_from_the_learned_potential_A": [[1.77, 5.19, 7.1], [5.5, 8.12, 7.06], [5.23, 0.87, 7.02], [3.97, 5.2, 7.14], [4.45, 2.97, 7.29], [-1.78, 7.34, 7.29], [6.57, 3.3, 7.43], [2.1, 3.13, 7.37], [-0.42, 5.6, 7.25], [7.39, 1.2, 7.45], [-0.76, 8.65, 8.62], [4.45, 6.7, 8.64], [2.08, 6.52, 8.76], [-0.49, 2.3, 8.91], [-1.51, 4.33, 8.88], [1.52, 8.74, 8.94], [6.69, 6.4, 9.05], [4.06, 2.18, 9.29], [1.71, 2.02, 9.22], [6.86, 0.11, 9.29], [-1.33, 7.49, 10.65], [6.68, 3.29, 10.69], [4.11, 5.67, 10.66], [-0.48, 5.33, 10.78], [1.74, 5.74, 10.86], [7.92, 1.39, 10.85], [2.07, 3.52, 10.92], [0.83, 7.92, 11.01], [0.86, 0.79, 11.02], [4.46, 3.44, 11.08], [3.95, 8.74, 12.37], [7.54, 4.51, 12.45], [-2.35, 6.8, 12.47], [3.83, 1.87, 12.6], [4.64, 6.56, 12.69], [1.55, 2.19, 12.69], [-0.74, 2.5, 12.79], [2.35, 6.32, 12.92], [1.74, 8.61, 12.93], [5.33, 4.38, 13.01], [7.93, 0.96, 14.35], [2.24, 3.55, 14.42], [-0.86, 5.19, 14.43], [1.01, 0.88, 14.51], [-1.74, 7.38, 14.59], [4.45, 3.01, 14.59], [0.49, 7.81, 14.66], [5.18, 7.49, 14.74], [5.7, 1.11, 14.75], [1.35, 5.61, 14.82], [5.45, 4.3, 16.16], [1.35, 2.32, 16.24], [8.27, 2.14, 16.26], [2.6, 6.7, 16.39], [4.64, 0.0, 16.48], [-1.55, 4.38, 16.48], [3.58, 2.05, 16.58], [-2.08, 6.61, 16.71], [4.83, 6.43, 16.72], [0.74, 4.45, 16.8], [4.83, 3.14, 18.14], [0.49, 7.64, 18.21], [1.01, 1.26, 18.22], [5.7, 0.94, 18.3], [7.93, 1.37, 18.38], [1.74, 5.74, 18.38], [5.18, 7.87, 18.45], [7.04, 3.56, 18.53], [3.95, 5.2, 18.54], [-1.74, 7.79, 18.61], [0.85, 4.36, 19.91], [4.43, 0.12, 19.99], [3.84, 2.39, 20.03], [6.91, 6.26, 20.2], [1.57, 2.19, 20.19], [4.63, 6.54, 20.21], [2.39, 6.89, 20.29], [8.55, 1.96, 20.43], [-1.34, 4.27, 20.42], [-0.9, 8.74, 20.56], [1.77, 5.34, 21.83], [5.26, 7.9, 22.13], [5.33, 0.85, 22.02], [4.15, 5.21, 22.01], [4.44, 3.01, 22.12], [-1.76, 7.36, 22.16], [6.67, 3.44, 22.14], [2.15, 3.13, 22.2], [-0.48, 5.47, 22.27], [7.54, 1.25, 22.18], [2.35, 0.0, 23.49], [4.38, 6.6, 23.73], [2.24, 6.74, 23.39], [-0.47, 2.29, 23.53], [-1.43, 4.26, 23.84], [1.39, 8.65, 23.86], [6.74, 6.32, 24.17], [3.98, 2.21, 24.29], [1.63, 1.96, 23.97], [3.4, 8.62, 25.19], [-0.67, 2.35, 37.78], [-1.18, 3.81, 35.6], [-0.67, 2.35, 33.35], [-1.19, 3.8, 31.1], [-0.69, 2.33, 28.89], [-1.23, 3.82, 26.81], [1.91, 1.62, 37.78], [1.39, 3.08, 35.6], [1.91, 1.62, 33.35], [1.4, 3.07, 31.12], [1.98, 1.63, 28.84], [1.44, 3.12, 26.78], [4.48, 0.89, 37.78], [3.97, 2.35, 35.6], [4.49, 0.89, 33.35], [3.97, 2.34, 31.12], [4.49, 0.89, 28.81], [3.99, 2.35, 26.22], [7.06, 0.16, 37.78], [6.55, 1.62, 35.6], [7.07, 0.16, 33.35], [6.54, 1.61, 31.12], [7.06, 0.16, 28.86], [6.59, 1.58, 26.56], [-2.73, 8.18, 37.78], [-0.15, 0.89, 35.6], [-2.73, 8.18, 33.35], [-0.14, 0.88, 31.1], [-2.72, 8.17, 28.83], [-0.07, 0.89, 26.75], [-0.16, 7.45, 37.78], [2.42, 0.16, 35.6], [-0.15, 7.45, 33.35], [2.43, 0.16, 31.11], [-0.2, 7.42, 28.82], [2.43, 0.08, 26.67], [2.42, 6.72, 37.78], [1.91, 8.18, 35.6], [2.43, 6.72, 33.35], [1.9, 8.18, 31.09], [2.44, 6.72, 28.86], [1.88, 8.13, 26.75], [5.0, 5.99, 37.78], [4.49, 7.45, 35.6], [5.0, 5.99, 33.35], [4.49, 7.45, 31.12], [5.07, 6.01, 28.84], [4.53, 7.52, 26.67], [-1.7, 5.27, 37.78], [-2.22, 6.72, 35.6], [-1.7, 5.26, 33.35], [-2.21, 6.72, 31.12], [-1.69, 5.27, 28.85], [-2.33, 6.66, 26.08], [0.88, 4.54, 37.78], [0.36, 5.99, 35.6], [0.88, 4.53, 33.35], [0.37, 5.99, 31.12], [0.89, 4.54, 28.9], [0.37, 6.0, 26.68], [3.45, 3.81, 37.78], [2.94, 5.27, 35.6], [3.46, 3.8, 33.35], [2.96, 5.26, 31.11], [3.48, 3.81, 28.86], [2.99, 5.21, 26.72], [6.03, 3.08, 37.78], [5.52, 4.54, 35.6], [6.04, 3.08, 33.35], [5.52, 4.53, 31.1], [5.97, 3.04, 28.84], [5.53, 4.51, 26.71]], "relaxed_positions_A": [[1.77, 5.19, 7.1], [5.5, 8.12, 7.06], [5.23, 0.87, 7.02], [3.97, 5.2, 7.14], [4.45, 2.97, 7.29], [-1.78, 7.34, 7.29], [6.57, 3.3, 7.43], [2.1, 3.13, 7.37], [-0.42, 5.6, 7.25], [7.39, 1.2, 7.45], [-0.76, 8.65, 8.62], [4.45, 6.7, 8.64], [2.08, 6.52, 8.76], [-0.49, 2.3, 8.91], [-1.51, 4.33, 8.88], [1.52, 8.74, 8.94], [6.69, 6.4, 9.05], [4.06, 2.18, 9.29], [1.71, 2.02, 9.22], [6.86, 0.11, 9.29], [-1.33, 7.49, 10.65], [6.68, 3.29, 10.69], [4.11, 5.67, 10.66], [-0.48, 5.33, 10.78], [1.74, 5.74, 10.86], [7.92, 1.39, 10.85], [2.07, 3.52, 10.92], [0.83, 7.92, 11.01], [0.86, 0.79, 11.02], [4.46, 3.44, 11.08], [3.95, 8.74, 12.37], [7.54, 4.51, 12.45], [-2.35, 6.8, 12.47], [3.83, 1.87, 12.6], [4.64, 6.56, 12.69], [1.55, 2.19, 12.69], [-0.74, 2.5, 12.79], [2.35, 6.32, 12.92], [1.74, 8.61, 12.93], [5.33, 4.38, 13.01], [7.93, 0.96, 14.35], [2.24, 3.55, 14.42], [-0.86, 5.19, 14.43], [1.01, 0.88, 14.51], [-1.74, 7.38, 14.59], [4.45, 3.01, 14.59], [0.49, 7.81, 14.66], [5.18, 7.49, 14.74], [5.7, 1.11, 14.75], [1.35, 5.61, 14.82], [5.45, 4.3, 16.16], [1.35, 2.32, 16.24], [8.27, 2.14, 16.26], [2.6, 6.7, 16.39], [4.64, 0.0, 16.48], [-1.55, 4.38, 16.48], [3.58, 2.05, 16.58], [-2.08, 6.61, 16.71], [4.83, 6.43, 16.72], [0.74, 4.45, 16.8], [4.83, 3.14, 18.14], [0.49, 7.64, 18.21], [1.01, 1.26, 18.22], [5.7, 0.94, 18.3], [7.93, 1.37, 18.38], [1.74, 5.74, 18.38], [5.18, 7.87, 18.45], [7.04, 3.56, 18.53], [3.95, 5.2, 18.54], [-1.74, 7.79, 18.61], [0.85, 4.36, 19.93], [4.43, 0.13, 20.05], [3.85, 2.42, 20.07], [6.91, 6.26, 20.2], [1.57, 2.18, 20.27], [4.64, 6.55, 20.28], [2.38, 6.88, 20.32], [8.53, 1.94, 20.47], [-1.35, 4.26, 20.48], [-0.88, 8.74, 20.57], [1.77, 5.35, 21.91], [5.26, 7.88, 22.18], [5.32, 0.84, 22.08], [4.17, 5.22, 22.09], [4.44, 3.0, 22.24], [-1.76, 7.37, 22.24], [6.68, 3.46, 22.22], [2.14, 3.14, 22.28], [-0.48, 5.48, 22.33], [7.55, 1.24, 22.28], [2.35, 0.06, 23.5], [4.41, 6.61, 23.87], [2.27, 6.78, 23.46], [-0.47, 2.3, 23.64], [-1.43, 4.29, 23.95], [1.38, 8.68, 24.0], [6.77, 6.36, 24.28], [4.02, 2.23, 24.39], [1.64, 2.0, 24.13], [3.4, 8.64, 25.35], [-0.64, 2.35, 37.94], [-1.15, 3.81, 35.77], [-0.63, 2.35, 33.52], [-1.16, 3.8, 31.26], [-0.66, 2.34, 29.05], [-1.18, 3.81, 26.93], [1.94, 1.62, 37.94], [1.43, 3.08, 35.77], [1.95, 1.62, 33.52], [1.44, 3.08, 31.27], [1.99, 1.62, 29.01], [1.44, 3.12, 26.94], [4.52, 0.89, 37.94], [4.01, 2.35, 35.77], [4.52, 0.89, 33.52], [4.01, 2.35, 31.28], [4.54, 0.9, 28.96], [4.05, 2.39, 26.39], [7.1, 0.16, 37.94], [6.58, 1.62, 35.77], [7.1, 0.16, 33.52], [6.57, 1.61, 31.26], [7.1, 0.16, 29.02], [6.61, 1.59, 26.74], [-2.7, 8.18, 37.94], [-0.12, 0.89, 35.77], [-2.69, 8.18, 33.52], [-0.11, 0.89, 31.26], [-2.71, 8.18, 29.0], [-0.05, 0.91, 26.9], [-0.12, 7.45, 37.94], [2.46, 0.16, 35.77], [-0.12, 7.45, 33.52], [2.46, 0.16, 31.24], [-0.16, 7.43, 28.99], [2.44, 0.1, 26.85], [2.46, 6.72, 37.94], [1.94, 8.18, 35.77], [2.46, 6.72, 33.52], [1.94, 8.18, 31.25], [2.47, 6.72, 29.04], [1.91, 8.13, 26.9], [5.04, 6.0, 37.94], [4.52, 7.45, 35.77], [5.04, 5.99, 33.52], [4.53, 7.46, 31.27], [5.09, 6.0, 29.0], [4.53, 7.51, 26.82], [-1.67, 5.27, 37.94], [-2.18, 6.72, 35.77], [-1.66, 5.26, 33.52], [-2.18, 6.72, 31.28], [-1.66, 5.27, 29.01], [-2.27, 6.7, 26.26], [0.91, 4.54, 37.94], [0.4, 6.0, 35.77], [0.91, 4.53, 33.52], [0.39, 5.99, 31.27], [0.92, 4.54, 29.05], [0.39, 5.98, 26.84], [3.49, 3.81, 37.94], [2.98, 5.27, 35.77], [3.49, 3.81, 33.52], [2.99, 5.26, 31.26], [3.5, 3.81, 29.01], [3.0, 5.25, 26.85], [6.07, 3.08, 37.94], [5.55, 4.54, 35.77], [6.07, 3.08, 33.52], [5.55, 4.54, 31.25], [6.03, 3.06, 29.0], [5.55, 4.53, 26.86]], "largest_force_eV_per_A": 0.06}, "notes_on_the_results": {"known_limit": "Against measurements of liquid metals on crystals with a gap, this method's works of separation did worse than predicting no change. They are those of ideal, clean faces, and can be many times the measured ones, above all on diamond, SiC and nitrides. Where our DFT code holds a lanthanide's 4f shell in the core, it uses pslibrary's PAW files with an added f projector. That projector was set by agreement with VASP, so a repeat in VASP isn't wholly independent. "}, "run_times": ["structure search with the learned potential PET-MAD and D3 (172 atoms): 447 s on 16 vCPUs (AMD EPYC).", "r²SCAN+rVV10 potentials and edges of a bulk crystal in our DFT code (40 atoms): 15 s on 16 vCPUs (AMD EPYC).", "HSE06 band edges of a bulk crystal in our DFT code (40 atoms): 206 s on 60 vCPUs (AMD EPYC).", "r²SCAN+rVV10 relaxation of a slab in our DFT code, 7 runs (100 to 172 atoms): 195 to 4,445 s each on 16 vCPUs (AMD EPYC).", "r²SCAN+rVV10 single point of a slab in our DFT code, 2 runs (172 atoms): 563 to 1,153 s each on 60 vCPUs (AMD EPYC, Intel Xeon).", "r²SCAN+rVV10 single point of a slab in our DFT code, 2 runs (100 atoms): 224 to 352 s each on 16 vCPUs (AMD EPYC).", "r²SCAN+rVV10 relaxation of a slab in our DFT code (72 atoms): 76 s on 16 vCPUs (AMD EPYC).", "r²SCAN+rVV10 single point of a slab in our DFT code (72 atoms): 107 s on 16 vCPUs (AMD EPYC)."]}